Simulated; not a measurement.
{"series": "Core-level shifts of Br in monoclinic HfO₂", "what_changes": "its site, its partner and the charge", "about": "These values are gathered from the members' own records, and the series may have further members that aren't given here. A pair of members is compared in the methods that have both. The methods disagree on it if two put it in opposite orders, each by more than any stated margin, and it's otherwise too close to tell if one is within that margin. Signs are counted likewise. A percentage is null where the mean size is within the margin. Agreement between methods doesn't show that they're right.", "quantities": [{"quantity": "its Br 3d shift, against the line of Br_O(+1) in the same crystal, in eV", "methods_and_checks": ["Each is a ΔSCF shift in VASP, with a whole core hole, on r²SCAN's structure in a cell of 144 sites, and is positive for a higher binding energy. A small v is a vacancy. This method missed its lab check: r²SCAN's shifts of hosts' atoms were a mean 56% off those measured for the same bonds at surfaces, at interfaces and in films, mostly too large at charged defects and too small at neutral ones, and its shifts of guests were 89% off. That of Si–H in silicon had the wrong sign, and no metal's line was checked."], "members": [{"member": "Br_O(+3)", "note": "The Br has 2 O at 2.00 to 2.06 Å and 8 Hf at 2.55 to 3.51 Å. The empty site of O is of kind 2 of 2, which has 3 Hf at 2.04 to 2.14 Å in the perfect crystal.", "r²SCAN": 2.12, "HSE06": 2.35, "PBEsol": 2.0}, {"member": "Br_O(-1)", "note": "The Br has 4 Hf at 2.49 to 3.09 Å and 10 O at 2.60 to 3.20 Å. The site of O that holds Br is of kind 2 of 2, which has 3 Hf at 2.04 to 2.14 Å in the perfect crystal.", "r²SCAN": -0.61, "HSE06": -0.68, "PBEsol": -0.56}], "agreement": {"margin": 0.1, "all methods": {"on_each_member's_sign": {"agree": 2, "disagree": 0}, "on_each_pair's_order": {"agree": 1, "disagree": 0}}, "HSE06 against r²SCAN": {"on_each_member's_sign": {"agree": 2, "disagree": 0}, "on_each_pair's_order": {"agree": 1, "disagree": 0}, "mean_difference": 0.08, "mean_absolute_difference_as_percent_of_the_mean_size": 11.0, "mean_absolute_difference_in_changes_between_members_as_percent_of_their_mean_size": 11.0}, "PBEsol against r²SCAN": {"on_each_member's_sign": {"agree": 2, "disagree": 0}, "on_each_pair's_order": {"agree": 1, "disagree": 0}, "mean_difference": -0.035, "mean_absolute_difference_as_percent_of_the_mean_size": 6.2, "mean_absolute_difference_in_changes_between_members_as_percent_of_their_mean_size": 6.2}}}]}